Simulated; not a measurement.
{"property": "nucleation of a metal on a surface: a small cluster, flat against heaped", "metal": "Sn", "atoms": 6, "substrate": "Ru(0001), with a full layer of H in fcc hollows", "series": ["Sn clusters on Ru(0001), with a full layer of H in fcc hollows, by the number of atoms", "Clusters of 6 atoms on Ru(0001), with a full layer of H in fcc hollows, by the metal", "Clusters of 6 Sn atoms, by the substrate"], "slab": "The slab was cut from the bulk crystal, with 4 atomic layers. The lowest 2 are held at the bulk's places. Its cell has 80 atoms.", "method": "Plane-wave PAW DFT, with a dipole correction, a 3×3 k-mesh and 0.15 eV of Gaussian smearing, from which the energies are extrapolated to none. r²SCAN+rVV10 (cutoff 510 eV) chose the structures. RPBE (510 eV) and PBEsol (510 eV) relaxed those again wherever they give a value, with no wider search. All are on r²SCAN+rVV10's lattice. In the DFT code each final energy had a search for lower electronic states with collinear spins, which doesn't try every magnetic order. There is no spin–orbit, zero-point or thermal term, and no vibrations were calculated. The free atom is in each method's lowest state, which needn't be the real atom's.", "search": "The learned potentials PET-MAD-S v1.6.0 and PET-OMat-S v1.0.0 (with D3) and a third one relaxed 598 random, grown and altered starts, some of them as deep as the lone adatom, and any that split or came within 4.3 Å of its periodic image was dropped. r²SCAN+rVV10 at 450 eV on a 2×2 k-mesh shifted off Γ began to relax 32 of their low structures, and went on with 12, of which 8 had the full settings. A potential also chose some of the relaxations' steps, but every structure here ends on DFT's own forces (at most 0.06 eV/Å, or 0.08 in the other relaxed methods). The lone adatom was relaxed from a structure that another search had found.", "definitions": "A cluster is heaped if an atom sits on top of others, or stands over 1.2 Å above one and clearly further from the slab, so an upright one counts. Any other is called flat, and can be tilted, puckered or even three-dimensional. Either may be a saddle. One under which a bond of the slab has parted counts apart, as reacted. Reactions, alloying and defects weren't searched for. But for their difference, the energies are of the lower of flat and heaped, and a positive binding is a gain.", "known_errors": "This method missed our own marks against measurements. In r²SCAN+rVV10, dimers' binding on metals had a median error of 47% (0.09 eV; always guessing the measured median gives 34%), too strong in 6 of 14, with the right sign in 10 of 11 changes over 0.1 eV. Lone atoms' binding, nearly all on metals, had a median error of 26% (0.53 eV; always guessing the measured median gives 15%), too strong in 21 of 26, with the right sign in 48 of 62 changes over 0.1 eV. Whether the flat cluster of six is the lower gave the observed wetting in 50 of 59 pairs, and wrongly said 'wets' in 9 and 'does not wet' in 0, while guessing that metals alone are wetted gets 50. No nitride, silica or passivated face was among these. A search of twice the effort from another seed, on 25 random pairs of this sort, ended over 0.1 eV lower for 8 of 129 structures and as much higher for 1 (by at most 1.2 eV, or 11% of that one's binding against free atoms). It found 6 forms that the first hadn't, and missed 3. With a denser mesh (and a metal one layer thicker) or a wider sheet, the binding per atom of 12 clusters of four against free atoms moved by at most 0.09 eV (2%). Heaped less flat moved by at most 0.11 eV (10% of its mean size), but for one case whose new search missed the lowest heap, by 2.0 eV.", "doubts": ["Some of these results are doubtful; see the notes after them."], "energies_eV": {"heaped less flat, for the whole cluster (positive if flat is lower)": {"r²SCAN+rVV10": 0.64, "RPBE": 0.29, "PBEsol": 0.77}, "binding per atom, against lone adatoms": {"r²SCAN+rVV10": -0.14, "RPBE": -0.17, "PBEsol": -0.11}, "binding of the last atom, against a lone adatom": {"r²SCAN+rVV10": -0.98, "RPBE": -0.88, "PBEsol": -0.85}, "binding per atom, against free atoms": {"r²SCAN+rVV10": 3.45, "RPBE": 2.62, "PBEsol": 3.67}, "binding against two clusters, of 4 and 2 atoms": {"r²SCAN+rVV10": -1.19, "RPBE": -1.12, "PBEsol": -1.13}, "binding against two clusters, of 3 and 3 atoms": {"r²SCAN+rVV10": -1.08, "RPBE": -1.05, "PBEsol": -1.05}}, "agreement_on_the_sign": {"heaped less flat, for the whole cluster (positive if flat is lower)": "all 3 methods agree", "binding per atom, against lone adatoms": "all 3 methods agree"}, "reacted_over_the_lowest_intact_in_r²SCAN+rVV10_eV": -0.56, "structures_in_r²SCAN+rVV10": {"surface_cell_ang": [[10.79, 0.0], [-5.39, 9.34]], "flat": {"shape": "planar", "raised_atoms": 0, "distances_between_neighbours_ang": [3.05, 3.05, 3.05, 3.05, 3.05, 3.05, 3.27, 3.27, 3.27], "each_atom's_nearest_in_the_slab_ang": ["H 2.39, H 2.39, H 2.47, Ru 2.71, Ru 3.02, Ru 3.02", "H 2.06", "H 2.39, H 2.39, H 2.47, Ru 2.71, Ru 3.02, Ru 3.02", "H 2.39, H 2.39, H 2.47, Ru 2.71, Ru 3.02, Ru 3.02", "H 2.06", "H 2.06"], "heights_over_the_clean_slab's_highest_atom_but_H_ang": [2.5, 2.5, 2.5, 2.5, 2.5, 2.5], "largest_move_of_a_slab_atom_but_H_ang": 0.12, "bader_charge_e": 2.2, "atoms'_Hirshfeld_moments_muB": [0.0, 0.0, 0.0, 0.0, 0.0, 0.0], "moment_of_the_cell_muB": 0.0, "work_function_eV": 4.37, "binding_within_the_cluster_lifted_off_and_frozen_eV": 13.31, "binding_of_that_frozen_cluster_to_the_slab_eV": 7.39, "distance_to_its_periodic_image_ang": 4.7, "atoms_from_its_middle_ang": ["Sn 0.00 1.89 0.00", "Sn 3.05 1.76 0.00", "Sn 1.63 -0.94 0.00", "Sn -1.63 -0.94 0.00", "Sn -3.05 1.76 0.00", "Sn 0.00 -3.52 0.00"], "nearest_slab_atoms_ang": ["H 4.27 2.47 -1.50", "H 0.00 -4.93 -1.50", "H -4.27 2.47 -1.49", "H -2.14 -2.85 -1.34", "H 3.54 -0.42 -1.34", "H 1.40 3.28 -1.34", "H -1.40 3.28 -1.34", "H 2.14 -2.85 -1.34", "H -3.54 -0.42 -1.34", "H 0.00 0.00 -1.60", "Ru -2.70 -1.56 -2.41", "Ru 0.00 3.12 -2.41", "Ru 2.70 -1.56 -2.41", "Ru 1.33 -3.88 -2.47", "Ru -4.03 0.79 -2.47", "Ru 2.70 3.09 -2.47", "Ru 4.03 0.79 -2.47", "Ru -2.70 3.09 -2.47", "Ru -1.33 -3.88 -2.47", "Ru 0.00 -1.60 -2.45", "Ru 1.39 0.80 -2.45", "Ru -1.39 0.80 -2.45", "H 2.56 -4.75 -1.49", "H -5.39 0.16 -1.49", "H 2.84 4.59 -1.49", "H 4.10 -2.37 -1.47", "H -4.10 -2.37 -1.47", "H 0.00 4.74 -1.47"]}, "heaped": {"shape": "three-dimensional", "raised_atoms": 1, "distances_between_neighbours_ang": [2.93, 3.08, 3.1, 3.1, 3.11, 3.11, 3.25, 3.25, 3.36, 3.38], "each_atom's_nearest_in_the_slab_ang": ["H 2.23, H 2.28, H 2.41", "H 3.49", "H 2.18, H 2.35", "Ru 2.65, Ru 2.76, Ru 2.76, H 2.91, H 2.91, H 3.00", "H 2.18, H 2.35", "H 2.23, H 2.28, H 2.41"], "heights_over_the_clean_slab's_highest_atom_but_H_ang": [2.59, 4.26, 2.62, 2.3, 2.62, 2.59], "largest_move_of_a_slab_atom_but_H_ang": 0.1, "bader_charge_e": 1.81, "atoms'_Hirshfeld_moments_muB": [0.0, 0.0, 0.0, 0.0, 0.0, 0.0], "moment_of_the_cell_muB": 0.0, "work_function_eV": 4.21, "binding_within_the_cluster_lifted_off_and_frozen_eV": 13.61, "binding_of_that_frozen_cluster_to_the_slab_eV": 6.45, "distance_to_its_periodic_image_ang": 5.1, "atoms_from_its_middle_ang": ["Sn -0.74 2.87 -0.24", "Sn 0.11 0.07 1.43", "Sn -0.98 -2.34 -0.21", "Sn 2.00 1.15 -0.53", "Sn -2.52 0.32 -0.21", "Sn 2.12 -2.08 -0.24"], "nearest_slab_atoms_ang": ["H -3.62 1.22 -1.86", "H -0.76 -3.75 -1.86", "H 0.65 3.52 -1.85", "H 3.38 -1.20 -1.85", "H -2.28 3.52 -1.80", "H 1.91 -3.73 -1.80", "H -2.30 -1.33 -1.88", "H -0.71 1.04 -1.82", "H 0.55 -1.14 -1.81", "Ru 3.28 1.89 -2.74", "Ru 1.92 -0.48 -2.75", "Ru 0.54 1.91 -2.75", "Ru 3.26 -2.81 -2.78", "Ru -0.81 4.22 -2.79", "Ru -3.53 -0.45 -2.81", "Ru -2.15 -2.84 -2.81", "H 4.64 1.11 -1.77", "H 3.29 3.46 -1.77", "Ru 0.55 -2.81 -2.75", "Ru -2.16 1.88 -2.75", "Ru -0.84 -0.49 -2.76", "H 1.90 1.10 -3.75", "H -4.88 -1.26 -1.78", "H -3.53 -3.60 -1.78", "H 4.61 -3.57 -1.78"]}, "reacted": {"shape": "planar", "distances_between_neighbours_ang": [3.19, 3.19, 3.19, 3.19, 3.19, 3.19, 3.21, 3.21, 3.21], "each_atom's_nearest_in_the_slab_ang": ["H 2.35, H 2.35, H 2.47, Ru 2.74, Ru 3.03, Ru 3.04", "H 2.35, H 2.35, H 2.47, Ru 2.74, Ru 3.03, Ru 3.03", "H 2.55, H 2.55, H 2.59, Ru 2.72, Ru 2.72", "H 2.55, H 2.55, H 2.58, Ru 2.72, Ru 2.72", "H 2.35, H 2.35, H 2.47, Ru 2.74, Ru 3.03, Ru 3.03", "H 2.55, H 2.55, H 2.59, Ru 2.72, Ru 2.72"], "heights_over_the_clean_slab's_highest_atom_but_H_ang": [2.53, 2.53, 2.4, 2.4, 2.53, 2.4], "slab_bonds_parted": {"H–Ru": 3}, "largest_move_of_a_slab_atom_but_H_ang": 0.09, "bader_charge_e": 2.26, "atoms'_Hirshfeld_moments_muB": [0.0, 0.0, 0.0, 0.0, 0.0, 0.0], "moment_of_the_cell_muB": 0.0, "work_function_eV": 4.46, "distance_to_its_periodic_image_ang": 4.4, "atoms_from_its_middle_ang": ["Sn -1.61 -0.93 0.07", "Sn 0.00 1.85 0.07", "Sn -3.19 1.84 -0.07", "Sn 0.00 -3.68 -0.07", "Sn 1.61 -0.93 0.07", "Sn 3.19 1.84 -0.07"], "nearest_slab_atoms_ang": ["H 1.39 3.18 -1.28", "H -3.45 -0.39 -1.28", "H 2.06 -2.80 -1.28", "H -1.39 3.18 -1.28", "H -2.06 -2.80 -1.28", "H 3.46 -0.39 -1.28", "H 0.00 0.00 -1.57", "H 1.20 -5.52 -1.42", "H -5.39 1.72 -1.42", "H 4.19 3.81 -1.42", "Ru -2.69 3.09 -2.44", "Ru -4.02 0.79 -2.44", "Ru 4.02 0.79 -2.44", "Ru -1.33 -3.88 -2.44", "Ru 2.70 3.09 -2.44", "Ru 1.33 -3.88 -2.43", "Ru 0.00 3.11 -2.37", "Ru -2.70 -1.56 -2.37", "Ru 2.70 -1.56 -2.37", "Ru -1.38 0.80 -2.42", "Ru 1.39 0.80 -2.42", "Ru 0.00 -1.60 -2.42", "H -4.09 -2.36 -1.43", "H 0.00 4.72 -1.43", "H 4.09 -2.36 -1.43", "H -2.62 4.72 -1.55", "H -2.78 -4.63 -1.54", "H 5.39 -0.09 -1.55"]}}, "lone_adatom": {"binding_against_the_free_atom_eV": {"r²SCAN+rVV10": 3.59, "RPBE": 2.79, "PBEsol": 3.78}, "in_r²SCAN+rVV10": {"each_atom's_nearest_in_the_slab_ang": ["Ru 2.72, Ru 2.72, Ru 2.72, H 2.94, H 2.94, H 2.94"], "heights_over_the_clean_slab's_highest_atom_but_H_ang": [2.28], "largest_move_of_a_slab_atom_but_H_ang": 0.08, "bader_charge_e": 0.54, "atoms'_Hirshfeld_moments_muB": [0.0], "moment_of_the_cell_muB": 0.0, "work_function_eV": 4.82}}, "free_atom's_unpaired_electrons": {"r²SCAN+rVV10": 2.0, "RPBE": 2.0, "PBEsol": 2.0}, "clean_slab_in_r²SCAN+rVV10": {"work_function_eV": 5.06}, "other_runs": "Those of the lone adatom, the clean slab and the other references are in this pair's record of two atoms, and each smaller cluster's in its own.", "notes_on_the_results": {"doubts": ["The lone adatom has pushed an H beneath the metal's top layer. So a binding against lone adatoms counts that gain for every one of them, and doesn't say how atoms bind when they meet on the intact surface.", "With 6 Sn a learned potential gave a lower structure that came too near its periodic image, such as an endless chain, so a larger cell may hold a lower and longer shape.", "With 6 Sn a reacted structure lies lower in r²SCAN+rVV10, so the intact ones that the energies use are only metastable.", "The program questioned the state or energy of the free atom in PBEsol (fractionally_occupied_shell)."]}, "run_times": ["relaxations with a learned potential, and not DFT, 5 runs (86 atoms): 1 to 21 s each on one shared H100.", "search for a cluster's structures on the learned potential PET-MAD-S v1.6.0 (86 atoms): 428 s on 8 vCPUs (Intel Xeon).", "search for a cluster's structures on the learned potential PET-OMat-S v1.0.0 (86 atoms): 301 s on 8 vCPUs (AMD EPYC).", "r²SCAN+rVV10 points of a first look at a cluster, in the DFT code, 11 runs (86 atoms): 83 to 141 s each on 8 vCPUs (AMD EPYC, AMD EPYC 9755, Intel Xeon).", "r²SCAN+rVV10 points of a first look at a cluster (first steps chosen on PET-OMat-S v1.0.0, corrected to them), in the DFT code, 8 runs (86 atoms): 91 to 128 s each on 8 vCPUs (AMD EPYC, AMD EPYC 9755, Intel Xeon).", "r²SCAN+rVV10 points of a first look at a cluster (first steps chosen on PET-MAD-S v1.6.0, corrected to them), in the DFT code, 6 runs (86 atoms): 107 to 142 s each on 8 vCPUs (AMD EPYC 9755, Intel Xeon).", "r²SCAN+rVV10 points that relax a cluster (first steps chosen on PET-MAD-S v1.6.0, corrected to them), in the DFT code, 3 runs (86 atoms): 61 to 130 s each on 8 vCPUs (AMD EPYC, Intel Xeon).", "r²SCAN+rVV10 points that relax a cluster (first steps chosen on PET-OMat-S v1.0.0, corrected to them), in the DFT code (86 atoms): 67 s on 8 vCPUs (AMD EPYC).", "r²SCAN+rVV10 points that relax a cluster, with the search for lower states (first steps chosen on PET-MAD-S v1.6.0, corrected to them), in the DFT code, 2 runs (86 atoms): 832 to 962 s each on 16 vCPUs (AMD EPYC).", "r²SCAN+rVV10 points that relax a cluster, with the search for lower states, in the DFT code, 3 runs (86 atoms): 1,149 to 1,515 s each on 16 vCPUs (AMD EPYC, Intel Xeon).", "search for a cluster's structures at the lone adatom's depth, on the learned potential PET-MAD-S v1.6.0 (86 atoms): 194 s on 16 vCPUs (AMD EPYC).", "search for a cluster's structures at the lone adatom's depth, on the learned potential PET-OMat-S v1.0.0 (86 atoms): 61 s on 16 vCPUs (Intel Xeon).", "r²SCAN+rVV10 points of a first look at a cluster (first steps chosen on PET-MAD-S v1.6.0, corrected to them), in the DFT code, 4 runs (86 atoms): 18 to 30 s each on one H100.", "r²SCAN+rVV10 points of a first look at a cluster (first steps chosen on PET-OMat-S v1.0.0, corrected to them), in the DFT code, 3 runs (86 atoms): 18 to 20 s each on one H100.", "r²SCAN+rVV10 points that relax a cluster (first steps chosen on PET-MAD-S v1.6.0, corrected to them), in the DFT code, 2 runs (86 atoms): 28 to 33 s each on one H100.", "r²SCAN+rVV10 points that relax a cluster, with the search for lower states (first steps chosen on PET-MAD-S v1.6.0, corrected to them), in the DFT code, 2 runs (86 atoms): 65 to 140 s each on one H100.", "r²SCAN+rVV10 points that relax a cluster, with the search for lower states (first steps chosen on PET-OMat-S v1.0.0, corrected to them), in the DFT code (86 atoms): 45 s on one H100.", "RPBE points that relax a cluster, with the search for lower states, in the DFT code (86 atoms): 334 s on 16 vCPUs (AMD EPYC).", "PBEsol points that relax a cluster, with the search for lower states, in the DFT code (86 atoms): 433 s on 16 vCPUs (AMD EPYC).", "r²SCAN+rVV10 single points of a cluster lifted off its slab, with the search for lower states, in the DFT code (6 atoms): 231 s on 8 vCPUs (Intel Xeon).", "RPBE points that relax a cluster, with the search for lower states (first steps chosen on PET-MAD-S v1.6.0, corrected to them), in the DFT code (86 atoms): 44 s on one H100.", "PBEsol points that relax a cluster, with the search for lower states (first steps chosen on PET-MAD-S v1.6.0, corrected to them), in the DFT code (86 atoms): 39 s on one H100.", "r²SCAN+rVV10 single points of a cluster lifted off its slab, with the search for lower states, in the DFT code (6 atoms): 14 s on one H100."]}